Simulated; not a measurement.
{"formula": "NaY(CN2)2", "space_group": "Pbcn", "property": "effective masses", "method": {"name": "r²SCAN without spin–orbit coupling or phonons, as the bare bands' conductivity masses, averaged over each edge's carriers at 300 K", "program": "The DFT code and BoltzTraP2 26.3.1", "known_error": "In our tests against HSE06 with spin–orbit coupling, r²SCAN's mean masses were 8% off for the electrons of 12 semiconductors and 13% off for the holes of nine, which were mostly too light."}, "notes": ["A carrier's mass is the harmonic mean over directions.", "The distance to the next band is the least at one k-point, among the states within 0.1 eV of the edge.", "The remaining notes are on the crystal's structure and ground state.", "The gap in r²SCAN is typically 20 to 30% too narrow, by our tests."], "values": {"electron_mass_mₑ": 1.7, "electron_masses_by_direction_mₑ": {"along a": 0.91, "along c": 2.9, "along b": 3.1}, "electron_density_of_states_mass_mₑ": 3.6, "effective_density_of_conduction_states_at_300_K_per_cm3": 1.7e+20, "conduction_bottom_at": "Γ", "distance_to_the_next_conduction_band_eV": 0.0, "hole_mass_mₑ": 2.4, "hole_masses_by_direction_mₑ": {"along a": 2.1, "along b": 2.4, "along c": 2.8}, "hole_density_of_states_mass_mₑ": 3.3, "effective_density_of_valence_states_at_300_K_per_cm3": 1.5e+20, "valence_top_at": "Γ", "distance_to_the_next_valence_band_eV": 0.0}, "structure": {"cell": {"a": 9.917, "b": 7.335, "c": 6.29}, "sites": [["Na", "4c", 0, 0.1213, 0.25], ["Y", "4c", 0, 0.6307, 0.25], ["C", "8d", 0.2467, 0.3779, 0.0853], ["N", "8d", 0.1232, 0.3977, 0.0688], ["N", "8d", 0.1322, 0.1408, 0.6014]], "relaxed_in": "r²SCAN", "starting_structure": "a guess, made by putting other elements into another crystal's structure, and relaxing or resizing it with learned potentials"}, "ground_state": {"method": "r²SCAN", "program": "dft", "energy_above_hull_meV_per_atom": 0, "magnetic_order": "none"}, "notes_on_the_results": {"notes": ["Two bands meet at the valence top, to within 5 meV."]}, "run_times": {"this_property": ["r²SCAN single point with band energies, 6 runs (32 atoms, 24 k-points): from 5 s (bands at 30 k-points) to 40 s (bands at 256 k-points) on 16 vCPUs, summing to 1.9 min.", "BoltzTraP2, band interpolation and Boltzmann transport (32 atoms, 10 bands, 686 irreducible k-points): 11 s on 4 vCPUs (AMD EPYC).", "Together these used 32 vCPU-minutes."]}}